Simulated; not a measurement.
{"material": "Pm-3m SrTiO₃(100) on Pca2₁ Bi₂WO₆(010)", "family": "junctions of semiconductors and insulators", "design": {"substrate": "Bi2WO6", "film": "SrTiO3", "fit": 1}, "method": "Our DFT code. r²SCAN+rVV10 with PAW at 480 eV and a dipole correction, on two stoichiometric slabs that meet at one interface, in vacuum. A metal's slab is about 12 Å thick, and another's about 18 to 22 Å, or less in the densest crystals. The learned potential PET-MAD, with D3, thins the strained film, relaxes each slab's far face, and searches the placings of a few stored endings. It moves a magnetic metal, and some other magnets, only as a whole, and those thin as a usual metal does. For up to three pairs of endings, DFT then relaxes up to 6 Å on each side of the interface, with the rest of the film rigid, and the same atoms of each slab alone. The values are those of the pair with the highest work of separation less the cost of its two cuts, which is the potential's less what the bare slabs gain in DFT. Band edges are the unstrained bulk crystals' in HSE06, plus spin–orbit shifts from r²SCAN in VASP where an element is as heavy as Cu (in a magnet, only with Se, Br, Te or I). They are lined up by the atoms' potentials in each slab's middle, and followed to the interface along any field there. Where a metal's carriers enter r²SCAN's own bands, they are read just behind the relaxed atoms. The crystals were relaxed once beforehand in VASP's r²SCAN+rVV10, and PET-MAD ranked their faces.", "check_against_measurements": {"summary": "The valence offsets were compared with published measurements on 103 pairs, whatever face was measured, and the conduction offsets on 40, many of them derived from measured gaps. They were 0.91 and 0.93 eV off (root mean square). Half of the valence offsets were within 0.38 eV, but 19 missed by over 1 eV, and the worst by 3.9 eV. Sorted afterwards, those with a face that is said to be made neutral by a partly filled plane, or with a warning of a field, did no better than predicting no change, and those with a gap of over 6 eV were about 1.2 eV off. The work and the dipole are unchecked. About a fifth of the library was added after this comparison: most of its magnets, ordered alloys and semimetals, every crystal of over 24 atoms, and those with Pr, Nd or a noble gas.", "properties": {"valence offset": {"bar": "missed, with a mean error in a change of 0.92 eV, against a bar of 0.35 and 1.76 for predicting no change", "least_change_taken_as_resolved": "0.95 eV"}, "conduction offset": {"bar": "missed, with a mean error in a change of 0.70 eV, against a bar of 0.35 and 1.42 for predicting no change", "least_change_taken_as_resolved": "0.95 eV"}}}, "no_result": "The band edges of bulk Bi₂WO₆ couldn't be calculated, so no DFT was run on the interface. The electrons did not reach self-consistency.", "run_times": ["r²SCAN+rVV10 potentials and edges of a bulk crystal in our DFT code, 2 runs (5 to 36 atoms): 4 to 12 s each on 16 vCPUs (AMD EPYC).", "HSE06 band edges of a bulk crystal in our DFT code (36 atoms): 23 s on 60 vCPUs (AMD EPYC).", "HSE06 band edges of a bulk crystal in our DFT code (5 atoms): 5 s on 16 vCPUs (Intel Xeon).", "structure search with the learned potential PET-MAD and D3 (122 atoms): 470 s on 16 vCPUs (AMD EPYC)."]}